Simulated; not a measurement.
{"series": "Single impacts of H on Si₀.₅Ge₀.₅(100)-(2×1), with one Cl on each dimer atom, along the normal, aimed at a point 0.1 Å from the highest Si atom", "what_changes": "the impact's energy", "about": "These values are gathered from the members' own records, and the series may have further members that aren't given here. A pair of members is compared in the methods that have both. The methods disagree on it if two put it in opposite orders, each by more than any stated margin, and it's otherwise too close to tell if one is within that margin. Signs are counted likewise. A percentage is null where the mean size is within the margin. Agreement between methods doesn't show that they're right.", "quantities": [{"quantity": "the share of its energy that the projectile takes away, in %", "methods_and_checks": ["Each value is from one trajectory of a neutral atom into a slab at rest, by Born–Oppenheimer dynamics in VASP in the functional that is named. It hasn't been checked against measurements. The periodic cells are small, which can change what leaves and the damage. Such cells were tested against much larger ones with Ar, on a learned potential. Where either cell lost an atom off its top, both lost as many in about 70%. The counts of broken bonds differed by 28% of their mean. Bonds are judged by distance."], "members": [{"member": "5 eV", "note": "Nothing else leaves within 104 fs. No bond is left broken or new. Its own record lists a doubt."}, {"member": "25 eV", "note": "In r²SCAN: The H is reflected, and keeps 22.93 eV (91.7% of its energy). Nothing else leaves within 96 fs. No bond is left broken or new. Its own record lists a doubt.", "r²SCAN": 91.7}]}, {"quantity": "the projectile's greatest depth beneath the host's highest atom, in Å", "methods_and_checks": ["Each value is from one trajectory of a neutral atom into a slab at rest, by Born–Oppenheimer dynamics in VASP in the functional that is named. It hasn't been checked against measurements."], "members": [{"member": "5 eV", "note": "Its own record lists a doubt.", "r²SCAN": -2.09}, {"member": "25 eV", "note": "Its own record lists a doubt.", "r²SCAN": -0.56}]}, {"quantity": "the greatest kinetic energy of any of the slab's atoms, in eV", "methods_and_checks": ["Each value is from one trajectory of a neutral atom into a slab at rest, by Born–Oppenheimer dynamics in VASP in the functional that is named. It hasn't been checked against measurements."], "members": [{"member": "5 eV", "note": "Its own record lists a doubt.", "r²SCAN": 0.23}, {"member": "25 eV", "note": "Its own record lists a doubt.", "r²SCAN": 0.56}]}, {"quantity": "the potential energy at the step with the greatest force on the projectile, in eV", "methods_and_checks": ["Single points in VASP on structures from one r²SCAN trajectory for each member, counted from the slab at rest and the projectile far away. All the methods share those structures, and what an impact leaves is partly chance, so their agreement doesn't make a jump between members a trend. No such energy has been checked against a measurement."], "members": [{"member": "5 eV", "note": "Its own record lists a doubt.", "r²SCAN": 2.98, "r²SCAN+rVV10": 2.93, "PBEsol": 2.66, "RPBE": 3.02, "HSE06": 3.1}, {"member": "25 eV", "note": "Its own record lists a doubt.", "r²SCAN": 9.19, "r²SCAN+rVV10": 9.15, "PBEsol": 8.97, "RPBE": 9.33}], "agreement": {"margin": 0.2, "all methods": {"on_each_member's_sign": {"agree": 2, "disagree": 0}, "on_each_pair's_order": {"agree": 1, "disagree": 0}}, "r²SCAN+rVV10 against r²SCAN": {"on_each_member's_sign": {"agree": 2, "disagree": 0}, "on_each_pair's_order": {"agree": 1, "disagree": 0}, "mean_difference": -0.045, "mean_absolute_difference_as_percent_of_the_mean_size": 0.7, "mean_absolute_difference_in_changes_between_members_as_percent_of_their_mean_size": 0.2}, "PBEsol against r²SCAN": {"on_each_member's_sign": {"agree": 2, "disagree": 0}, "on_each_pair's_order": {"agree": 1, "disagree": 0}, "mean_difference": -0.27, "mean_absolute_difference_as_percent_of_the_mean_size": 4.4, "mean_absolute_difference_in_changes_between_members_as_percent_of_their_mean_size": 1.6}, "RPBE against r²SCAN": {"on_each_member's_sign": {"agree": 2, "disagree": 0}, "on_each_pair's_order": {"agree": 1, "disagree": 0}, "mean_difference": 0.09, "mean_absolute_difference_as_percent_of_the_mean_size": 1.5, "mean_absolute_difference_in_changes_between_members_as_percent_of_their_mean_size": 1.6}}}]}